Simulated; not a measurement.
{"subject": "Diffusion of Bi along the Σ11 (113)[1-10] symmetric tilt boundary of Rh (fcc)", "series": ["Solutes and the host's own atoms diffusing along the Σ11 (113)[1-10] symmetric tilt boundary of Rh (fcc), in which the moving element changes", "Diffusion of Bi along grain boundaries of Rh (fcc), in which the boundary changes", "Diffusion of Bi along the Σ11 (113)[1-10] symmetric tilt boundary of metals, in which the host changes"], "method": "Plane-wave PAW r²SCAN, at a cutoff of 450 eV, with no spin–orbit coupling, zero-point energy, tunnelling or entropy. The periodic cell has 168 sites and one defect, 8.9 Å from its images. Its size is fixed, as are the atoms at its second boundary, 13.9 Å away. The perfect crystal's cell has 108 sites, and meshes that are about as dense. A learned potential proposed the defect's forms and the hops between them, some of several atoms at once, within about 4.5 Å of the boundary. An optimiser of ours then relaxed on r²SCAN's forces the forms that might be lowest, and the forms and saddles of the lowest routes, aiming at 0.03 eV/Å, on 5 k-points and with a Gaussian smearing of 0.25 eV. Those runs had no spin. It passed by those of the host's hops that the potential, corrected by the case's DFT results, put about 0.3 eV or more under their route's top. Hops in which atoms pass from site to site in a ring round the cell were left out. Each relaxed hop was traced from end to end, in steps that move no atom by more than about 1 Å, so a short one may have no points but its ends and its top. No frequencies were calculated. Each energy is a single point on 24 k-points, with a search for lower electronic states, extrapolated from a smearing of 0.15 eV. There the program solves a few k-points and interpolates to the rest, and the search's trials take a coarser mesh. The other methods are such single points on r²SCAN's deciding structures, on 24 k-points, scaled to their own volume of Rh: PBEsol (360 eV, lengths × 0.9943) and RPBE (360 eV, lengths × 1.0142). Lengths, charges and moments are r²SCAN's. A route is a chain of hops that carries Bi on without end, at least partly along the named direction, and its migration barrier is its highest point over that defect's lowest form. A guest and its vacancy or extra atom travel together, within about half the cell's width, so routes on which they part are left out. Each activation energy counts from the lowest state in its own cell, so where the boundary binds the mover it can have a higher one than the crystal and still carry more. An activation energy adds the cost of forming that defect from the lowest state of Bi in the same cell, with the host's atoms taken from or given to the perfect crystal.", "known_errors": "In random cases without a gap, a second search, twice as hard and on another potential, changed the easiest direction's value by 0.03 eV on average (2% of the mean value), and by over 0.1 eV in 4 of 32, and the other direction's by 0.02 eV on average (1% of the mean value), and by over 0.1 eV in 3 of 32. In tests, mostly of metals' grain boundaries, a new search in a cell of about twice the area changed the easiest direction's value by 0.15 eV on average (8% of the mean value), and by over 0.1 eV in 7 of 12, and the other direction's by 0.13 eV on average (6% of the mean value), and by over 0.1 eV in 3 of 11. One ordered boundary or interface at 0 K isn't a real one, which is more disordered and has many routes.", "lab_check": "This sort missed its lab check, of activation energies in metals. Differences between guests in one metal were off by 0.41 eV, or 148% of their measured size. Differences between metals' self-diffusion were off by 0.50 eV, or 54% of their measured size. Most guests' measurements are of the triple product, which includes segregation, and were compared with the route's top over the guest in the perfect crystal. The median of three of our higher-energy boundaries stood for a polycrystal. Each was taken in its easiest direction, though a real polycrystal needs the harder ones too.", "clean_boundary": {"method": "r²SCAN", "crystal": "fcc", "sigma": 11, "disorientation_deg": 50.48, "energy_J_m2": 0.515, "excess_volume_A": 0.12, "work_of_separation_J_m2": 4.86, "roomiest_hole_radius_A": 2.05, "roomiest_hole_radius_in_the_bulk_A": 1.9, "repeat_in_coincidence_cells": 1, "found_by": "A search of 3,020 trials on interatomic potentials, ranked by the learned PET-MAD, varied the grains' slide, the boundary's number of atoms and its repeat, at the crystal's composition. r²SCAN relaxed the lowest candidates, and this is the lowest of those that ended soundly, or the simplest that ties with it."}, "in_the_perfect_crystal": [{"defect": "Bi on a site", "searched": {"PET-MAD": {"starts": 5, "forms": 1}, "r²SCAN": {"forms": 1}}, "forms": [{"form": "A", "Bi": {"neighbours_A": {"Rh": [2.76, 2.76, 2.76, 2.76, 2.76, 2.76, 2.76, 2.76, 2.76, 2.76, 2.76, 2.76]}, "next_atom_beyond_those_A": 3.8, "Voronoi_volume_A3": 14.8, "from_the_nearest_Rh_site_A": 0.0, "Bader_charge_e": 0.69}, "over_the_lowest_form_eV": {"r²SCAN": 0.0}}], "lowest_form_over_the_lowest_state_of_Bi_here_eV": {"r²SCAN": 0.0, "PBEsol": 0.0, "RPBE": 0.0}}, {"defect": "Bi in place of Rh, with one Rh vacancy", "searched": {"PET-MAD": {"starts": 20, "forms": 4, "paths": 8}, "r²SCAN": {"forms": 2, "paths": 2}}, "forms": [{"form": "A", "Bi": {"neighbours_A": {"Rh": [2.68, 2.68, 2.68, 2.68, 2.76, 2.76, 2.84, 2.84, 2.84, 2.84, 2.91]}, "next_atom_beyond_those_A": 3.63, "Voronoi_volume_A3": 16.4, "from_the_nearest_Rh_site_A": 0.2, "Bader_charge_e": 0.67}, "emptiest_Rh_site_before_it_was_emptied": {"neighbours_A": {"Rh": [2.69, 2.69, 2.69, 2.69, 2.69, 2.69, 2.69, 2.69, 2.69, 2.69, 2.69, 2.69]}, "next_atom_beyond_those_A": 3.8, "Voronoi_volume_A3": 13.7}, "nearest_atom_to_that_site_now_A": 2.48, "Bi_to_that_A": 2.48, "over_the_lowest_form_eV": {"r²SCAN": 0.0}}, {"form": "B", "Bi": {"neighbours_A": {"Rh": [2.75, 2.75, 2.75, 2.75, 2.75, 2.76, 2.76, 2.77, 2.77, 2.77, 2.78, 2.78]}, "next_atom_beyond_those_A": 3.79, "Voronoi_volume_A3": 14.9, "from_the_nearest_Rh_site_A": 0.01, "Bader_charge_e": 0.67}, "emptiest_Rh_site_before_it_was_emptied": {"neighbours_A": {"Rh": [2.69, 2.69, 2.69, 2.69, 2.69, 2.69, 2.69, 2.69, 2.69, 2.69, 2.69, 2.69]}, "next_atom_beyond_those_A": 3.8, "Voronoi_volume_A3": 13.7}, "nearest_atom_to_that_site_now_A": 2.59, "Bi_to_that_A": 4.64, "over_the_lowest_form_eV": {"r²SCAN": 0.57}}], "lowest_form_over_the_lowest_state_of_Bi_here_eV": {"r²SCAN": 1.2, "PBEsol": 1.4, "RPBE": 1.11}, "main_hops": [{"hop": 1, "between_forms": ["A", "A"], "atoms_that_move_A": [["Bi", 2.28]], "Bi_at_the_top": {"neighbours_A": {"Rh": [2.52, 2.52, 2.52, 2.52]}, "next_atom_beyond_those_A": 3.0, "Voronoi_volume_A3": 18.2, "Bader_charge_e": 0.77}, "top_over_its_two_ends_eV": {"r²SCAN": [0.74, 0.74]}, "top_over_the_lowest_form_eV": {"r²SCAN": 0.74}}, {"hop": 2, "between_forms": ["A", "B"], "atoms_that_move_A": [["Rh", 2.56]], "Rh_at_the_top": {"neighbours_A": {"Rh": [2.45, 2.46, 2.47, 2.49]}, "next_atom_beyond_those_A": 2.84, "Voronoi_volume_A3": 17.2, "Bader_charge_e": 0.05}, "top_over_its_two_ends_eV": {"r²SCAN": [1.98, 1.41]}, "top_over_the_lowest_form_eV": {"r²SCAN": 1.98}}], "lowest_route_in_any_direction": {"hops_in_a_repeat": 7, "repeat_A": 2.69, "highest_hop": 2, "migration_barrier_eV": {"r²SCAN": 1.98, "PBEsol": 2.11, "RPBE": 1.82}}}, {"defect": "Bi as an interstitial, or on a site beside an interstitial Rh atom", "not_calculated": "The learned potential put this defect's forms, and any routes that it found, over 1 eV above another's."}], "at_the_boundary": [{"defect": "Bi on a site", "searched": {"PET-MAD": {"starts": 20, "forms": 4}, "r²SCAN": {"forms": 2}}, "forms": [{"form": "A", "Bi": {"height_A": 0.0, "neighbours_A": {"Rh": [2.75, 2.75, 2.77, 2.77, 2.79, 2.79, 2.79, 2.79, 2.86, 2.86, 2.86, 2.86]}, "next_atom_beyond_those_A": 3.78, "Voronoi_volume_A3": 15.8, "from_the_nearest_Rh_site_A": 0.07, "Bader_charge_e": 0.66}, "over_the_lowest_form_eV": {"r²SCAN": 0.0}}, {"form": "B", "Bi": {"height_A": 1.22, "neighbours_A": {"Rh": [2.59, 2.73, 2.74, 2.75, 2.77, 2.77, 2.77, 2.77, 2.8, 2.82, 2.82]}, "next_atom_beyond_those_A": 3.67, "Voronoi_volume_A3": 15.4, "from_the_nearest_Rh_site_A": 0.06, "Bader_charge_e": 0.68}, "over_the_lowest_form_eV": {"r²SCAN": 0.1}}], "lowest_form_over_the_lowest_state_of_Bi_here_eV": {"r²SCAN": 0.0, "PBEsol": 0.0, "RPBE": 0.0}}, {"defect": "Bi in place of Rh, with one Rh vacancy", "searched": {"PET-MAD": {"starts": 103, "forms": 78, "paths": 244}, "r²SCAN": {"forms": 15, "paths": 13, "further_tops_looked_at": 3}}, "forms": [{"form": "A", "Bi": {"height_A": 0.58, "neighbours_A": {"Rh": [2.61, 2.68, 2.68, 2.81, 2.81, 2.95, 2.96, 3.04, 3.24, 3.24, 3.27, 3.27]}, "next_atom_beyond_those_A": 3.61, "Voronoi_volume_A3": 18.7, "from_the_nearest_Rh_site_A": 0.69, "Bader_charge_e": 0.72}, "emptiest_Rh_site_before_it_was_emptied": {"height_A": 1.27, "neighbours_A": {"Rh": [2.53, 2.65, 2.65, 2.65, 2.65, 2.66, 2.69, 2.69, 2.74, 2.74, 2.74]}, "next_atom_beyond_those_A": 3.69, "Voronoi_volume_A3": 14.1}, "nearest_atom_to_that_site_now_A": 1.85, "Bi_to_that_A": 1.85, "over_the_lowest_form_eV": {"r²SCAN": 0.0}}, {"form": "B", "Bi": {"height_A": 1.22, "neighbours_A": {"Rh": [2.58, 2.64, 2.66, 2.72, 2.74, 2.8, 2.85, 2.87, 2.93, 2.98]}, "next_atom_beyond_those_A": 3.41, "Voronoi_volume_A3": 17.0, "from_the_nearest_Rh_site_A": 0.27, "Bader_charge_e": 0.67}, "emptiest_Rh_site_before_it_was_emptied": {"height_A": 1.27, "neighbours_A": {"Rh": [2.53, 2.65, 2.65, 2.65, 2.65, 2.66, 2.69, 2.69, 2.74, 2.74, 2.74]}, "next_atom_beyond_those_A": 3.69, "Voronoi_volume_A3": 14.1}, "nearest_atom_to_that_site_now_A": 2.42, "Bi_to_that_A": 2.42, "over_the_lowest_form_eV": {"r²SCAN": 0.53}}, {"form": "C", "Bi": {"height_A": 0.06, "neighbours_A": {"Rh": [2.72, 2.72, 2.75, 2.78, 2.79, 2.8, 2.82, 2.83, 2.83, 2.84, 2.85]}, "next_atom_beyond_those_A": 3.77, "Voronoi_volume_A3": 16.7, "from_the_nearest_Rh_site_A": 0.1, "Bader_charge_e": 0.62}, "emptiest_Rh_site_before_it_was_emptied": {"height_A": 1.27, "neighbours_A": {"Rh": [2.53, 2.65, 2.65, 2.65, 2.65, 2.66, 2.69, 2.69, 2.74, 2.74, 2.74]}, "next_atom_beyond_those_A": 3.69, "Voronoi_volume_A3": 14.1}, "nearest_atom_to_that_site_now_A": 2.47, "Bi_to_that_A": 2.65, "over_the_lowest_form_eV": {"r²SCAN": 0.57}}, {"form": "D", "Bi": {"height_A": 1.12, "neighbours_A": {"Rh": [2.55, 2.67, 2.67, 2.77, 2.77, 2.85, 2.85, 2.89, 2.92, 2.92]}, "next_atom_beyond_those_A": 3.6, "Voronoi_volume_A3": 17.6, "from_the_nearest_Rh_site_A": 0.26, "Bader_charge_e": 0.68}, "emptiest_Rh_site_before_it_was_emptied": {"height_A": 0.0, "neighbours_A": {"Rh": [2.69, 2.69, 2.72, 2.72, 2.72, 2.72, 2.74, 2.74, 2.74, 2.74, 2.74, 2.74]}, "next_atom_beyond_those_A": 3.84, "Voronoi_volume_A3": 14.5}, "nearest_atom_to_that_site_now_A": 2.48, "Bi_to_that_A": 2.48, "over_the_lowest_form_eV": {"r²SCAN": 0.82}}, {"form": "E", "Bi": {"height_A": 1.15, "neighbours_A": {"Rh": [2.56, 2.69, 2.7, 2.75, 2.76, 2.79, 2.83, 2.85, 2.85, 2.86]}, "next_atom_beyond_those_A": 3.51, "Voronoi_volume_A3": 17.0, "from_the_nearest_Rh_site_A": 0.19, "Bader_charge_e": 0.66}, "emptiest_Rh_site_before_it_was_emptied": {"height_A": 0.0, "neighbours_A": {"Rh": [2.69, 2.69, 2.72, 2.72, 2.72, 2.72, 2.74, 2.74, 2.74, 2.74, 2.74, 2.74]}, "next_atom_beyond_those_A": 3.84, "Voronoi_volume_A3": 14.5}, "nearest_atom_to_that_site_now_A": 2.56, "Bi_to_that_A": 2.56, "over_the_lowest_form_eV": {"r²SCAN": 0.84}}, {"form": "F", "Bi": {"height_A": 1.21, "neighbours_A": {"Rh": [2.58, 2.73, 2.74, 2.74, 2.74, 2.76, 2.77, 2.78, 2.8, 2.81, 2.81]}, "next_atom_beyond_those_A": 3.68, "Voronoi_volume_A3": 15.4, "from_the_nearest_Rh_site_A": 0.06, "Bader_charge_e": 0.66}, "emptiest_Rh_site_before_it_was_emptied": {"height_A": 1.27, "neighbours_A": {"Rh": [2.53, 2.65, 2.65, 2.65, 2.65, 2.66, 2.69, 2.69, 2.74, 2.74, 2.74]}, "next_atom_beyond_those_A": 3.69, "Voronoi_volume_A3": 14.1}, "nearest_atom_to_that_site_now_A": 2.39, "Bi_to_that_A": 3.64, "over_the_lowest_form_eV": {"r²SCAN": 1.03}}, {"form": "G", "Bi": {"height_A": 1.2, "neighbours_A": {"Rh": [2.57, 2.73, 2.74, 2.75, 2.76, 2.77, 2.77, 2.77, 2.83, 2.83, 2.83]}, "next_atom_beyond_those_A": 3.67, "Voronoi_volume_A3": 15.5, "from_the_nearest_Rh_site_A": 0.07, "Bader_charge_e": 0.69}, "emptiest_Rh_site_before_it_was_emptied": {"height_A": 1.27, "neighbours_A": {"Rh": [2.53, 2.65, 2.65, 2.65, 2.65, 2.66, 2.69, 2.69, 2.74, 2.74, 2.74]}, "next_atom_beyond_those_A": 3.69, "Voronoi_volume_A3": 14.1}, "nearest_atom_to_that_site_now_A": 2.41, "Bi_to_that_A": 5.25, "over_the_lowest_form_eV": {"r²SCAN": 1.04}}], "lowest_form_over_the_lowest_state_of_Bi_here_eV": {"r²SCAN": 0.58, "PBEsol": 0.68, "RPBE": 0.49}, "main_hops": [{"hop": 1, "between_forms": ["B", "B"], "atoms_that_move_A": [["Bi", 2.15]], "Bi_at_the_top": {"height_A": 1.06, "neighbours_A": {"Rh": [2.56, 2.59, 2.6, 2.62, 2.82, 2.84, 2.92, 3.12]}, "next_atom_beyond_those_A": 3.23, "Voronoi_volume_A3": 17.9, "Bader_charge_e": 0.69}, "top_over_its_two_ends_eV": {"r²SCAN": [0.11, 0.11]}, "top_over_the_lowest_form_eV": {"r²SCAN": 0.63}}, {"hop": 2, "between_forms": ["E", "C"], "atoms_that_move_A": [["Bi", 2.46]], "Bi_at_the_top": {"height_A": 0.69, "neighbours_A": {"Rh": [2.51, 2.51, 2.53, 2.63, 2.92, 2.93, 2.96]}, "next_atom_beyond_those_A": 3.42, "Voronoi_volume_A3": 18.8, "Bader_charge_e": 0.73}, "top_over_its_two_ends_eV": {"r²SCAN": [0.71, 0.98]}, "top_over_the_lowest_form_eV": {"r²SCAN": 1.55}}, {"hop": 3, "between_forms": ["F", "A"], "atoms_that_move_A": [["Rh", 2.64]], "Rh_at_the_top": {"height_A": 1.16, "neighbours_A": {"Rh": [2.47, 2.51, 2.6, 2.81, 2.83, 2.83], "Bi": [2.56]}, "next_atom_beyond_those_A": 3.11, "Voronoi_volume_A3": 17.1, "Bader_charge_e": -0.05}, "top_over_its_two_ends_eV": {"r²SCAN": [0.69, 1.72]}, "top_over_the_lowest_form_eV": {"r²SCAN": 1.72}}, {"hop": 4, "between_forms": ["B", "one that isn't listed"], "atoms_that_move_A": [["Rh", 2.63]], "Rh_at_the_top": {"height_A": 0.76, "neighbours_A": {"Rh": [2.39, 2.43, 2.46, 2.62, 2.78, 2.82, 2.86]}, "next_atom_beyond_those_A": 3.31, "Voronoi_volume_A3": 17.5, "Bader_charge_e": 0.03}, "top_over_the_lowest_form_eV": {"r²SCAN": 2.33}}, {"hop": 5, "between_forms": ["one that isn't listed", "one that isn't listed"], "atoms_that_move_A": [["Rh", 2.53]], "Rh_at_the_top": {"height_A": 2.29, "neighbours_A": {"Rh": [2.49, 2.49, 2.5, 2.51, 2.74, 2.8, 2.96, 3.01]}, "next_atom_beyond_those_A": 3.25, "Voronoi_volume_A3": 17.2, "Bader_charge_e": 0.04}, "top_over_the_lowest_form_eV": {"r²SCAN": 2.37}}, {"hop": 6, "between_forms": ["D", "G"], "atoms_that_move_A": [["Rh", 2.57]], "Rh_at_the_top": {"height_A": 0.7, "neighbours_A": {"Rh": [2.4, 2.43, 2.46, 2.59, 2.81, 2.81, 2.83]}, "next_atom_beyond_those_A": 3.41, "Voronoi_volume_A3": 17.6, "Bader_charge_e": 0.05}, "top_over_its_two_ends_eV": {"r²SCAN": [1.58, 1.37]}, "top_over_the_lowest_form_eV": {"r²SCAN": 2.41}}], "lowest_route_along_[1-10]": {"hops_in_a_repeat": 5, "repeat_A": {"[1-10]": 2.69, "[33-2]": 0.0}, "highest_hop": 3, "migration_barrier_eV": {"r²SCAN": 1.72, "PBEsol": 1.86, "RPBE": 1.63}}, "lowest_route_along_[33-2]": {"hops_in_a_repeat": 13, "repeat_A": {"[1-10]": 1.34, "[33-2]": 4.46}, "highest_hop": 6, "migration_barrier_eV": {"r²SCAN": 2.41, "PBEsol": 2.62, "RPBE": 2.24}}}, {"defect": "Bi as an interstitial, or on a site beside an interstitial Rh atom", "not_calculated": "The learned potential put this defect's forms, and any routes that it found, over 1 eV above another's."}], "result": {"in the perfect crystal": {"carried_in_r²SCAN_by": "Bi in place of Rh, with one Rh vacancy", "activation_energy_eV": {"r²SCAN": 3.18, "PBEsol": 3.51, "RPBE": 2.94}}, "along [1-10]": {"carried_in_r²SCAN_by": "Bi in place of Rh, with one Rh vacancy", "activation_energy_eV": {"r²SCAN": 2.3, "PBEsol": 2.53, "RPBE": 2.12}}, "along [33-2]": {"carried_in_r²SCAN_by": "Bi in place of Rh, with one Rh vacancy", "activation_energy_eV": {"r²SCAN": 2.98, "PBEsol": 3.3, "RPBE": 2.73}}, "segregation_energy_eV_negative_if_bound": {"r²SCAN": -0.51, "PBEsol": -0.54, "RPBE": -0.48}, "easiest_top_over_the_lowest_state_in_the_perfect_crystal_eV": {"r²SCAN": 1.79, "PBEsol": 1.99, "RPBE": 1.64}, "easiest_direction_less_the_perfect_crystal_eV": {"r²SCAN": -0.88, "PBEsol": -0.98, "RPBE": -0.81}, "agreement": "The methods agree on the sign. In r²SCAN, PBEsol and RPBE the activation energy is lower along the boundary. They span 0.17 eV, or 17% of the largest.", "with_the_segregation_energy_counted": {"about": "That difference plus the segregation energy is the change in the activation energy of the flux of Bi, while it's dilute and in equilibrium with the perfect crystal. A strongly bound one soon fills its sites, and then gains less.", "easiest_direction_less_the_perfect_crystal_eV": {"r²SCAN": -1.39, "PBEsol": -1.52, "RPBE": -1.3}, "agreement": "The methods agree on the sign. In r²SCAN, PBEsol and RPBE that flux has a lower activation energy along the boundary. They span 0.22 eV, or 14% of the largest."}, "log10_rates": {"about": "The common logarithm of (kT/h) exp(−E/kT), per second, with that activation energy as E. The prefactor is assumed, and entropies and correlation are left out, so it may be off by a few powers of ten.", "at_100_C": {"easiest direction": {"r²SCAN": -18.2, "PBEsol": -21.3, "RPBE": -15.7, "spread": 5.6}, "perfect crystal": {"r²SCAN": -30.1, "PBEsol": -34.5, "RPBE": -26.8, "spread": 7.7}}, "at_400_C": {"easiest direction": {"r²SCAN": -4.1, "PBEsol": -5.8, "RPBE": -2.7, "spread": 3.1}, "perfect crystal": {"r²SCAN": -10.7, "PBEsol": -13.1, "RPBE": -8.9, "spread": 4.2}}}}, "structures": {"of": "Bi in place of Rh, with one Rh vacancy, at the boundary, relaxed in r²SCAN", "cell_A": [[9.4061, 4.4566, 0.0], [0.0, 8.9132, 0.0], [0.0, 0.0, 27.7499]], "boundary_at_z_A": 13.87, "symbols": "Rh Rh Rh Rh Rh Rh Rh Rh Rh Rh Rh Rh Rh Rh Rh Rh Rh Rh Rh Rh Rh Rh Rh Rh Rh Rh Rh Rh Rh Rh Rh Rh Rh Rh Rh Rh Rh Rh Rh Rh Rh Rh Rh Rh Rh Rh Rh Rh Rh Rh Rh Rh Rh Rh Rh Rh Rh Rh Rh Rh Rh Rh Rh Rh Rh Rh Rh Rh Rh Rh Rh Rh Rh Rh Rh Rh Rh Rh Rh Rh Rh Rh Rh Rh Rh Rh Rh Rh Rh Rh Rh Rh Rh Rh Rh Rh Rh Rh Rh Rh Rh Rh Rh Rh Rh Rh Rh Rh Rh Rh Rh Rh Rh Rh Rh Rh Rh Rh Rh Rh Rh Rh Rh Rh Rh Rh Rh Rh Rh Rh Rh Rh Rh Rh Rh Rh Rh Rh Rh Rh Rh Rh Rh Rh Rh Rh Rh Rh Rh Rh Rh Rh Rh Rh Rh Rh Rh Rh Rh Rh Rh Rh Rh Rh Rh Rh Bi", "lowest_form_A": [[1.34, 3.24, 0.0], [2.69, 1.21, 1.27], [2.69, 1.21, 26.48], [2.69, 7.7, 0.0], [4.03, 5.67, 1.27], [4.03, 5.67, 26.48], [4.03, 12.15, 0.0], [5.38, 10.12, 1.27], [5.38, 10.12, 26.48], [5.38, 7.7, 0.0], [6.72, 5.67, 1.27], [6.72, 5.67, 26.48], [6.72, 12.15, 0.0], [8.06, 10.12, 1.27], [8.06, 10.12, 26.48], [8.06, 7.7, 0.0], [9.41, 5.67, 1.27], [9.41, 5.67, 26.48], [9.41, 12.15, 0.0], [10.75, 10.12, 1.27], [10.75, 10.12, 26.48], [2.69, 3.65, 2.33], [1.34, 1.63, 3.51], [1.34, 4.05, 4.65], [2.68, 2.03, 5.79], [1.34, 0.01, 6.94], [1.34, 2.44, 8.1], [2.68, 0.42, 9.23], [2.68, 2.84, 10.38], [1.34, 0.82, 11.56], [2.77, 1.14, 13.9], [1.34, 0.84, 16.19], [2.66, 2.84, 17.36], [2.68, 0.42, 18.52], [1.34, 2.44, 19.66], [1.34, 0.0, 20.81], [2.68, 2.03, 21.96], [1.34, 4.05, 23.1], [1.34, 1.63, 24.24], [2.69, 3.65, 25.42], [4.03, 8.11, 2.33], [2.69, 6.09, 3.51], [2.69, 8.51, 4.65], [4.03, 6.48, 5.79], [2.68, 4.46, 6.94], [2.69, 6.89, 8.08], [4.03, 4.87, 9.23], [4.03, 7.3, 10.36], [2.69, 5.28, 11.54], [2.7, 7.72, 12.6], [4.02, 5.66, 13.89], [2.71, 7.72, 15.16], [2.67, 5.25, 16.2], [4.03, 7.29, 17.39], [4.03, 4.86, 18.52], [2.69, 6.89, 19.67], [2.68, 4.46, 20.81], [4.03, 6.48, 21.96], [2.69, 8.51, 23.1], [2.69, 6.08, 24.24], [4.03, 8.1, 25.42], [5.37, 12.56, 2.33], [4.03, 10.54, 3.51], [4.03, 12.97, 4.65], [5.37, 10.94, 5.8], [4.03, 8.92, 6.94], [4.03, 11.35, 8.08], [5.37, 9.32, 9.23], [5.38, 11.75, 10.36], [4.03, 9.74, 11.53], [4.07, 12.15, 12.61], [5.39, 10.13, 13.88], [4.02, 12.16, 15.16], [4.02, 9.75, 16.23], [5.37, 11.75, 17.39], [5.37, 9.31, 18.52], [4.03, 11.35, 19.66], [4.03, 8.92, 20.82], [5.36, 10.94, 21.95], [4.03, 12.97, 23.1], [4.03, 10.54, 24.24], [5.37, 12.56, 25.42], [6.72, 8.11, 2.33], [5.38, 6.09, 3.51], [5.37, 8.51, 4.65], [6.72, 6.49, 5.8], [5.37, 4.46, 6.94], [5.37, 6.89, 8.08], [6.72, 4.86, 9.23], [6.71, 7.3, 10.36], [5.37, 5.27, 11.55], [5.36, 7.71, 12.61], [6.69, 5.68, 13.88], [5.37, 7.72, 15.15], [5.37, 5.27, 16.21], [6.72, 7.3, 17.39], [6.72, 4.86, 18.52], [5.38, 6.89, 19.67], [5.37, 4.46, 20.81], [6.72, 6.48, 21.95], [5.37, 8.51, 23.1], [5.38, 6.09, 24.24], [6.72, 8.11, 25.42], [8.06, 12.56, 2.33], [6.72, 10.54, 3.51], [6.72, 12.97, 4.65], [8.06, 10.94, 5.79], [6.72, 8.92, 6.94], [6.72, 11.35, 8.08], [8.06, 9.32, 9.23], [8.06, 11.76, 10.36], [6.72, 9.73, 11.55], [6.73, 12.17, 12.61], [8.06, 10.12, 13.89], [6.72, 12.17, 15.15], [6.72, 9.73, 16.21], [8.06, 11.74, 17.39], [8.06, 9.32, 18.52], [6.72, 11.35, 19.67], [6.72, 8.91, 20.81], [8.06, 10.94, 21.96], [6.72, 12.97, 23.1], [6.72, 10.54, 24.24], [8.06, 12.56, 25.42], [9.4, 8.11, 2.33], [8.06, 6.09, 3.51], [8.06, 8.51, 4.65], [9.41, 6.49, 5.79], [8.06, 4.46, 6.94], [8.06, 6.89, 8.08], [9.41, 4.88, 9.23], [9.41, 7.3, 10.38], [8.06, 5.28, 11.53], [8.02, 7.69, 12.61], [9.32, 5.59, 13.9], [8.06, 7.7, 15.16], [8.07, 5.29, 16.23], [9.43, 7.3, 17.36], [9.41, 4.87, 18.52], [8.07, 6.89, 19.66], [8.06, 4.46, 20.82], [9.41, 6.48, 21.96], [8.06, 8.51, 23.1], [8.06, 6.09, 24.24], [9.4, 8.11, 25.42], [10.75, 12.56, 2.33], [9.4, 10.54, 3.51], [9.4, 12.97, 4.65], [10.75, 10.94, 5.79], [9.41, 8.92, 6.94], [9.4, 11.35, 8.08], [10.75, 9.33, 9.25], [10.75, 11.75, 10.38], [9.4, 9.73, 11.54], [9.39, 12.17, 12.6], [10.75, 10.31, 13.91], [9.38, 12.18, 15.16], [9.42, 9.7, 16.2], [10.75, 11.75, 17.37], [10.75, 9.33, 18.5], [9.4, 11.35, 19.67], [9.41, 8.92, 20.81], [10.75, 10.94, 21.96], [9.4, 12.97, 23.1], [9.4, 10.54, 24.24], [10.75, 12.56, 25.42], [1.34, 3.32, 13.29]], "top_of_the_easiest_route_A": [[1.34, 3.24, 0.0], [2.69, 1.21, 1.27], [2.69, 1.21, 26.48], [2.69, 7.7, 0.0], [4.03, 5.67, 1.27], [4.03, 5.67, 26.48], [4.03, 12.15, 0.0], [5.38, 10.12, 1.27], [5.38, 10.12, 26.48], [5.38, 7.7, 0.0], [6.72, 5.67, 1.27], [6.72, 5.67, 26.48], [6.72, 12.15, 0.0], [8.06, 10.12, 1.27], [8.06, 10.12, 26.48], [8.06, 7.7, 0.0], [9.41, 5.67, 1.27], [9.41, 5.67, 26.48], [9.41, 12.15, 0.0], [10.75, 10.12, 1.27], [10.75, 10.12, 26.48], [2.68, 3.65, 2.33], [1.34, 1.62, 3.51], [1.33, 4.04, 4.65], [2.67, 2.02, 5.79], [1.33, -0.01, 6.94], [1.33, 2.42, 8.09], [2.67, 0.39, 9.22], [2.69, 2.81, 10.36], [1.33, 0.74, 11.53], [2.78, 1.03, 13.85], [2.31, 3.3, 15.03], [1.39, 0.9, 16.17], [2.73, 2.87, 17.47], [2.71, 0.44, 18.54], [1.35, 2.45, 19.68], [1.36, 0.02, 20.82], [2.7, 2.04, 21.97], [1.35, 4.07, 23.11], [1.35, 1.64, 24.25], [2.69, 3.65, 25.43], [4.03, 8.1, 2.32], [2.68, 6.08, 3.51], [2.68, 8.5, 4.64], [4.02, 6.47, 5.79], [2.67, 4.45, 6.94], [2.67, 6.87, 8.08], [4.01, 4.85, 9.23], [4.01, 7.28, 10.35], [2.7, 5.27, 11.54], [2.66, 7.65, 12.61], [4.02, 5.65, 13.91], [2.72, 7.72, 15.17], [2.73, 5.37, 16.3], [4.07, 7.35, 17.41], [4.07, 4.9, 18.53], [2.7, 6.92, 19.68], [2.7, 4.48, 20.82], [4.04, 6.5, 21.96], [2.7, 8.52, 23.11], [2.69, 6.09, 24.25], [4.03, 8.11, 25.42], [5.37, 12.56, 2.33], [4.03, 10.54, 3.5], [4.02, 12.96, 4.64], [5.36, 10.93, 5.79], [4.01, 8.9, 6.93], [4.03, 11.33, 8.07], [5.35, 9.3, 9.23], [5.34, 11.74, 10.4], [4.01, 9.71, 11.55], [4.04, 12.13, 12.8], [5.4, 10.13, 13.89], [4.04, 9.82, 16.19], [5.37, 11.78, 17.37], [5.4, 9.36, 18.53], [4.06, 11.37, 19.69], [4.04, 8.94, 20.82], [5.39, 10.95, 21.97], [4.04, 12.98, 23.11], [4.04, 10.55, 24.25], [5.38, 12.57, 25.42], [6.72, 8.1, 2.33], [5.37, 6.08, 3.5], [5.36, 8.5, 4.64], [6.7, 6.47, 5.79], [5.36, 4.45, 6.93], [5.35, 6.88, 8.07], [6.69, 4.85, 9.23], [6.68, 7.27, 10.36], [5.35, 5.24, 11.57], [5.32, 7.68, 12.62], [6.68, 5.64, 13.91], [5.39, 7.73, 15.15], [5.38, 5.27, 16.21], [6.73, 7.31, 17.39], [6.75, 4.87, 18.52], [5.4, 6.91, 19.68], [5.39, 4.47, 20.82], [6.74, 6.5, 21.95], [5.38, 8.52, 23.11], [5.38, 6.09, 24.24], [6.72, 8.11, 25.43], [8.06, 12.56, 2.33], [6.71, 10.54, 3.51], [6.71, 12.96, 4.64], [8.05, 10.93, 5.79], [6.7, 8.91, 6.93], [6.69, 11.34, 8.09], [8.03, 9.31, 9.22], [8.02, 11.75, 10.36], [6.68, 9.71, 11.54], [6.7, 12.14, 12.63], [8.07, 10.11, 13.9], [6.7, 12.17, 15.16], [6.72, 9.76, 16.21], [8.08, 11.75, 17.38], [8.07, 9.33, 18.51], [6.74, 11.37, 19.67], [6.73, 8.94, 20.82], [8.07, 10.96, 21.95], [6.73, 12.98, 23.11], [6.73, 10.55, 24.25], [8.06, 12.57, 25.42], [9.4, 8.1, 2.33], [8.06, 6.08, 3.5], [8.05, 8.5, 4.64], [9.4, 6.47, 5.79], [8.04, 4.45, 6.93], [8.03, 6.87, 8.06], [9.38, 4.84, 9.22], [9.34, 7.26, 10.31], [8.04, 5.26, 11.55], [7.94, 7.67, 12.62], [9.33, 5.59, 13.9], [8.07, 7.71, 15.17], [8.09, 5.29, 16.22], [9.45, 7.32, 17.36], [9.43, 4.89, 18.51], [8.08, 6.91, 19.66], [8.08, 4.48, 20.82], [9.42, 6.5, 21.96], [8.07, 8.52, 23.11], [8.07, 6.09, 24.24], [9.41, 8.11, 25.42], [10.74, 12.56, 2.33], [9.4, 10.54, 3.51], [9.4, 12.96, 4.64], [10.74, 10.93, 5.79], [9.39, 8.9, 6.94], [9.38, 11.33, 8.08], [10.73, 9.3, 9.24], [10.72, 11.71, 10.36], [9.34, 9.76, 11.52], [9.37, 12.14, 12.62], [10.77, 10.2, 13.94], [9.41, 12.18, 15.16], [9.45, 9.71, 16.2], [10.77, 11.79, 17.39], [10.76, 9.35, 18.53], [9.42, 11.37, 19.67], [9.42, 8.94, 20.82], [10.76, 10.96, 21.96], [9.41, 12.98, 23.11], [9.41, 10.55, 24.24], [10.75, 12.56, 25.43], [1.22, 3.22, 12.71]]}, "run_times": ["search for forms and paths on the learned potential PET-MAD, 14 runs (107 to 168 atoms): 2 to 2,683 s each on 8 vCPUs (AMD EPYC, Intel Xeon).", "search for forms and paths on the learned potential PET-MAD, 2 runs (167 to 169 atoms): 1,188 to 10,200 s each on 16 vCPUs (AMD EPYC).", "force constants on the learned potential PET-MAD, from which DFT's optimiser starts, 11 runs (167 to 168 atoms): 44 to 192 s each on 8 vCPUs (AMD EPYC, Intel Xeon).", "r²SCAN relaxations of forms, paths and saddles in the DFT code, 12 runs (167 to 168 atoms): 17 to 94 s each on one H100.", "r²SCAN single point, with a search for lower electronic states, in the DFT code, 20 runs (107 to 168 atoms): 33 to 93 s each on one H100.", "PBEsol stresses of the perfect crystal, for its lattice, in the DFT code (1 atoms): 6 s on 16 vCPUs (AMD EPYC).", "PBEsol single point, with a search for lower electronic states, in the DFT code, 6 runs (167 to 168 atoms): 30 to 37 s each on one H100.", "RPBE stresses of the perfect crystal, for its lattice, in the DFT code (1 atoms): 5 s on 16 vCPUs (AMD EPYC).", "RPBE single point, with a search for lower electronic states, in the DFT code, 5 runs (167 to 168 atoms): 33 to 40 s each on one H100.", "r²SCAN single point, with a search for lower electronic states, in the DFT code, 2 runs (108 to 168 atoms): 39 to 84 s each on one H200.", "RPBE single point, with a search for lower electronic states, in the DFT code (168 atoms): 39 s on one H200.", "r²SCAN relaxations of forms, paths and saddles in the DFT code, 5 runs (107 to 108 atoms): 340 to 664 s each on 8 vCPUs (AMD EPYC 9755).", "PBEsol single point, with a search for lower electronic states, in the DFT code, 4 runs (107 to 108 atoms): 139 to 448 s each on 8 vCPUs (AMD EPYC, AMD EPYC 9755).", "RPBE single point, with a search for lower electronic states, in the DFT code, 4 runs (107 to 108 atoms): 259 to 412 s each on 8 vCPUs (AMD EPYC, AMD EPYC 9755)."]}